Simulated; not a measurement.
{"formula": "Sr2AgO2F", "space_group": "R-3m", "property": "band gap", "method": {"name": "HSE06, without phonons or spin–orbit coupling, but for the values that name the coupling", "program": "dft", "known_error": "In our tests on 80 compounds of Cu or Ag, HSE06 missed the measured gap by 0.35 eV on average, and was usually too narrow."}, "notes": ["HSE06's band edges were sought on its k-mesh, at points where the ground state's bands lie at or near their edges, and where its own levels pointed to a narrower gap. So a place that symmetry doesn't fix is usually taken from those bands, and is only rough.", "Coordinates of k are in the reciprocal axes of the conventional cell."], "values": {"band_gap_eV": 3.87, "gap_type": "indirect", "valence_top_at": "near k = (0.3, 0.3, 0)", "conduction_bottom_at": "Γ", "least_direct_gap_eV": 4.48, "least_direct_gap_at": "zone-boundary point k = (0.5, 0, 0.5)", "band_gap_with_spin_orbit_eV": 3.81}, "structure": {"cell": {"a": 3.905, "c": 26.203}, "sites": [["Ag", "3a", 0, 0, 0], ["Sr", "6c", 0, 0, 0.2283], ["O", "6c", 0, 0, 0.0778], ["F", "3b", 0, 0, 0.5]], "relaxed_in": "r²SCAN", "starting_structure": "a guess, made by putting other elements into a structure that a learned potential had relaxed, and scaling its cell"}, "ground_state": {"method": "r²SCAN", "program": "dft", "energy_above_hull_meV_per_atom": 84, "band_gap_eV": 2.97, "magnetic_order": "none"}, "notes_on_the_results": {"notes": ["The gap with spin–orbit coupling is HSE06's, less the 0.06 eV that the coupling takes from the gap in r²SCAN on this structure."]}, "run_times": {"this_property": ["HSE06 single point with band energies (6 atoms, 100 k-points, bands at 4 k-points): 19 s on 16 vCPUs (AMD EPYC).", "r²SCAN+SOC single point with band energies (6 atoms, 100 k-points, with a search for the band edges over many further k-points): 14 s on 16 vCPUs (AMD EPYC).", "Together these used 8.8 vCPU-minutes.", "Of these, the runs added for a study of the band edges with spin–orbit coupling (methods run: r²SCAN+SOC) used 3.7 vCPU-minutes.", "A calculation may also rest on runs that weren't added for it."]}}